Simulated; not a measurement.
{"property": "ideal tensile strength", "host": "Ge", "host_structure": "hexagonal-diamond", "load": "tension along [1 0 -1 0]", "series": ["Ideal strengths of hexagonal-diamond Ge", "The ideal strength of hexagonal-diamond crystals in tension along [1 0 -1 0]"], "definition": "The crystal is stretched along [1 0 -1 0], which is z, with its atoms and the other five stresses relaxed. The x axis is along [-1 2 -1 0]. The ideal strength is the first peak of the true stress against the engineering strain, along a path that keeps the cell's periodicity and the symmetry that the load leaves. It is an upper bound for a crystal with no defects, and real ones usually fail far below it.", "method": "r²SCAN, PBEsol and RPBE each relaxed the crystal and followed its own path, in VASP 6.6.1 (a patched build), in a cell of 4 atoms with 1,152 k-points and Gaussian smearing of 0.1 eV. All values are from plane waves to 600 eV and the PAW dataset Ge_d_GW. Stresses were corrected for the basis's Pulay stress. An optimiser of ours relaxed whatever the load's symmetry leaves free, until what was left should change the stress by about 1% or 0.02 GPa, though a point, even the peak, can be some 6% high where the crystal is about to give way. The highest point was then nudged, within that symmetry, and relaxed again more tightly. A fall of under 2% or 0.03 GPa isn't counted as a peak. The peak is the highest calculated point, so its strain can be off by half a step, and its stress can be about 2% low. HSE06 is a single point at r²SCAN's peak, on 81 k-points. Its stress is the slope of its energy along that path, with r²SCAN's change to the finer mesh added, so it only estimates its own peak. The runs had no spin, and at the highest stress a start from parallel moments found no lower state. r²SCAN's path was tested near its highest stress, and further back if it was unstable there. The test took the phonons by finite displacements (Phonopy), at the 8 wavevectors of a supercell of 32 atoms with 24 k-points, and long waves in every direction from the elastic constants under that stress. It misses instabilities at other wavevectors, and any that has healed by that strain. Wavevectors are in the conventional cell's reciprocal vectors. Gaps are those on the k-mesh. There is no spin–orbit coupling, zero-point motion or temperature.", "known_errors": "On the cases calculated so far, the main method missed its check against published measurements, most of them taken from abstracts or at second hand: the limit in tension should be at least the strength of the best whiskers, nanowires and sheets, and was 2.4 times that at the median of 31 axes. But it was over 10% below in 5, mostly fcc metals along [1 1 0], whose measurements are themselves doubtful. Over all, the order was right in 84% of the pairs whose measurements differ by over 30%. In a sample of cases, a finer k-mesh with less smearing moved most peaks by under 1%, but several metals' by up to 7%. Where a curve pauses, the mesh can also decide whether that pause counts as the first peak, and so change the value severalfold. Single points in a second code, our DFT code, on the same structures gave most peak stresses within 2%, and all over 1 GPa within 6%. Where PBEsol's peak was estimated in the same way as HSE06's, as a test, it missed that functional's own by 1% at the median, but by over 10% in a few cases.", "peak_stress_GPa": {"r2SCAN": 14.6, "PBEsol": 12.6, "RPBE": 11.3, "HSE06": 15.6}, "agreement": "The methods span 4.3 GPa, or 32% of their mean size.", "strain_at_the_peak_percent": {"r2SCAN": 22.5, "PBEsol": 18.8, "RPBE": 20.0}, "how_the_path_ends": {"r2SCAN, PBEsol and RPBE": "The stress passes through a smooth peak."}, "earlier_instability": "In r²SCAN no tested phonon or long wave is clearly unstable at a strain of 17.5%, where the stress is 98% of its highest.", "peak_stress_over_modulus_under_this_load_r2SCAN": 0.104, "unstrained_crystal": {"space_group": "P6_3/mmc (194)", "conventional_cell_to_which_the_indices_refer": {"r2SCAN": {"a_ang": 4.0, "c_ang": 6.609, "gamma": 120.0}, "PBEsol": {"a_ang": 3.997, "c_ang": 6.593, "gamma": 120.0}, "RPBE": {"a_ang": 4.098, "c_ang": 6.754, "gamma": 120.0}}, "modulus_under_this_load_from_the_elastic_constants_r2SCAN_GPa": 140, "the_same_from_a_parabola_through_the_path's_first_three_points_r2SCAN_GPa": 143, "structure_r2SCAN": {"cell_ang": [[-2.0, 0.0, 3.464], [4.0, 0.0, 0.0], [0.0, 6.609, 0.0]], "atoms_ang": ["Ge 2.000 0.010 1.155", "Ge 0.000 3.314 2.309", "Ge 2.000 2.482 1.155", "Ge 0.000 5.787 2.309"]}}, "path_r2SCAN": {"columns": ["strain_percent", "stress_GPa", "energy_meV_per_atom", "volume_change_percent", "strain_along_x_percent", "strain_along_y_percent", "the_Ge–Ge_bond_that_stretches_most_ang", "gap_eV"], "rows": ["0.0 | -0.01 | 0.0 | 0.0 | 0.0 | 0.0 | 2.455 | 0.08", "1.0 | 1.4 | 1.0 | 0.7 | -0.2 | -0.1 | 2.467 | 0.04", "2.5 | 3.41 | 6.2 | 1.7 | -0.5 | -0.2 | 2.488 | 0.04", "5.0 | 6.32 | 23.6 | 3.5 | -1.0 | -0.5 | 2.522 | 0.0", "7.5 | 8.93 | 50.6 | 5.3 | -1.3 | -0.7 | 2.561 | 0.0", "10.0 | 11.0 | 85.7 | 7.0 | -1.7 | -1.0 | 2.603 | 0.0", "12.5 | 12.5 | 126.6 | 8.7 | -2.0 | -1.4 | 2.648 | 0.0", "15.0 | 13.6 | 171.8 | 10.4 | -2.4 | -1.7 | 2.693 | 0.0", "17.5 | 14.4 | 219.8 | 11.6 | -2.9 | -2.2 | 2.739 | 0.0", "20.0 | 14.6 | 268.8 | 12.6 | -3.6 | -2.7 | 2.785 | 0.0", "22.5 | 14.6 | 317.7 | 13.3 | -4.4 | -3.2 | 2.827 | 0.0", "25.0 | 14.2 | 364.8 | 13.7 | -5.4 | -3.8 | 2.87 | 0.0"]}, "tests_of_stability_r2SCAN": {"columns": ["strain_percent", "lowest_phonon", "stiffness_of_the_softest_long_wave_GPa"], "rows": ["17.5 | 1.48 THz at q = (0, 0, 0.5) | 11.2"]}, "path_PBEsol_strain_percent_and_stress_GPa": "0.0 -0.02; 1.0 1.23; 2.5 3.02; 5.0 5.76; 7.5 8.1; 10.0 9.82; 12.5 11.1; 15.0 12.1; 17.5 12.5; 18.8 12.6; 20.0 12.5; 20.6 12.3; 21.2 11.9; 22.5 11.3", "path_RPBE_strain_percent_and_stress_GPa": "0.0 -0.01; 1.0 1.08; 2.5 2.62; 5.0 5.02; 7.5 6.98; 10.0 8.47; 12.5 9.64; 15.0 10.5; 17.5 11.1; 20.0 11.3; 22.5 11.2; 25.0 10.7", "at_the_highest_stress_r2SCAN": {"space_group": "Cmcm (63)", "stresses_xx_yy_zz_yz_xz_xy_GPa_tension_positive": [0.0, 0.05, 14.6, 0.0, 0.0, 0.0], "bonds_in_the_cell_with_their_lengths_unstrained_and_here_ang": ["2 Ge–Ge: 2.45 to 2.83", "4 Ge–Ge: 2.45 to 2.54", "2 Ge–Ge: 2.47 to 2.49"], "structure": {"cell_ang": [[-1.912, 0.0, 4.244], [3.823, 0.0, 0.0], [0.0, 6.398, 0.0]], "atoms_ang": ["Ge 1.912 -0.038 1.368", "Ge 0.000 3.162 2.876", "Ge 1.912 2.450 1.368", "Ge 0.000 5.649 2.876"]}}, "gaps_there_on_HSE06's_mesh_eV": {"HSE06": 0.0, "r2SCAN": 0.0}, "run_times": ["r²SCAN relaxation of the crystal, in VASP (4 atoms): 521 s on 16 vCPUs (Intel Xeon).", "r²SCAN relaxations along the path, in VASP, 2 runs (4 atoms): 1,144 to 1,489 s each on 16 vCPUs (AMD EPYC).", "r²SCAN single point at the peak, and a trial of moments, in VASP (4 atoms): 305 s on 16 vCPUs (AMD EPYC).", "HSE06 single point at the peak, in VASP (4 atoms): 1,025 s on 32 vCPUs (AMD EPYC).", "r²SCAN single point at the peak, in VASP (4 atoms): 34 s on 16 vCPUs (AMD EPYC).", "r²SCAN phonons and stiffness of the unstrained crystal, in VASP (32 atoms): 9,203 s on 32 vCPUs (Intel Xeon).", "r²SCAN phonons and stiffness of the strained crystal, in VASP (32 atoms): 4,790 s on 32 vCPUs (AMD EPYC).", "PBEsol relaxation of the crystal, in VASP (4 atoms): 192 s on 16 vCPUs (AMD EPYC).", "PBEsol relaxations along the path, in VASP, 2 runs (4 atoms): 246 to 1,218 s each on 16 vCPUs (AMD EPYC).", "RPBE relaxation of the crystal, in VASP (4 atoms): 97 s on 16 vCPUs (AMD EPYC).", "RPBE relaxations along the path, in VASP (4 atoms): 956 s on 16 vCPUs (AMD EPYC)."]}